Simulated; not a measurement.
{"material": "P6₃/mmc Mo₂GaC(0001) on Pmc2₁ InGaN₂(100) [wurtzite (11-20)]", "family": "metals on semiconductors and insulators", "design": {"substrate": "InGaN2", "film": "Mo2GaC", "fit": 1}, "method": "One abrupt interface between two stoichiometric slabs in vacuum, at 0 K, with the film strained to the substrate. Indices are on the axes of each space group's standard setting. Each crystal was relaxed beforehand in r²SCAN+rVV10 in VASP. The learned potential PET-MAD ranked its faces and endings, and with D3 chose the arrangement, and but for magnetic metals and some other magnets set the film's thinning and inner displacements and each slab's far face, which DFT holds as they are. r²SCAN+rVV10 in our DFT code (PAW, 480 eV, dipole correction) relaxed up to 6 Å on each side of the interface, and the same atoms of each slab alone, for up to three pairs of endings. The values are those of the pair with the highest work of separation less the cost of its two cuts, which is the potential's less what the bare slabs gain in DFT. Band edges are those of the unstrained bulk crystals in HSE06, plus any spin–orbit shift from r²SCAN in VASP, lined up by the atoms' potentials in each slab's middle, and followed to the interface along any field there.", "check_against_measurements": {"summary": "The barriers were compared with published measurements on 249 pairs, whatever face was measured and with a pair's two barriers related by its measured gap, and were 0.45 eV off for electrons and 0.53 for holes (root mean square), with the largest misses on wide gaps. Their differences between two substrates under one metal beat predicting none, though for electrons only narrowly without the gaps of over 5 eV, but those between two metals on one substrate didn't: they were 0.44 eV off against 0.38, though 70% of those measured at 0.2 eV or more had the right sign. The works were compared with those of 62 pairs, mostly from liquid drops on ceramics or glass and then raised by 28% (the median by which the solid metals' calculated surface energies exceed their liquids' measured surface tensions), and were 0.76 J/m² too high on average, most of all on nitrides, SiC and diamond, and their differences were worse than predicting none (1.04 against 0.54 J/m²). The dipole is unchecked. Where two metals' barriers were calculated to differ by 0.65 eV or more, the measured difference was typically a third of that, so a ranking of metals is the calculation's, and may not hold in real contacts. The 25 electron barriers that were calculated at 0.6 eV or less, with 1.5 eV or more for holes, were 0.5 eV too low on average. About a fifth of the library was added after this comparison: most of its magnets, ordered alloys and semimetals, every crystal of over 24 atoms, and those with Pr, Nd or a noble gas. Eleven electron barriers with those metals, seven of them Cr's, were then 0.77 eV off, or 0.43 without Cr on BN, which was 2.2 eV too low. Three more were stopped unfinished.", "properties": {"electron barrier": {"bar": "missed, with an error in a change of substrate of 0.63 eV, against a bar of 0.40 and 1.31 for predicting no change", "least_change_taken_as_resolved": "0.65 eV"}, "hole barrier": {"bar": "missed, with an error in a change of substrate of 0.80 eV, against a bar of 0.40 and 1.71 for predicting no change", "least_change_taken_as_resolved": "0.8 eV"}}, "failed": {"a barrier's change between two metals on one substrate": "an error of 0.44 eV, against a bar of 0.40 and 0.38 for predicting no change", "work of separation": "an error in a change of 1.04 J/m², against a bar of 0.45 and 0.54 for predicting no change"}}, "known_limit": "Against measurements of liquid metals on crystals with a gap, this method's works of separation did worse than predicting no change. They are those of ideal, clean faces, and can be many times the measured ones, above all on diamond, SiC and nitrides.", "warnings": ["Under this face, InGaN₂'s ordered cell has planes with unlike shares of In and Ga, where a random alloy's are alike. So its bare levels and the values belong to this ordering and ending, and needn't be the alloy's.", "InGaN₂ is a small ordered cell, which stands for a crystal whose mixed atoms are usually disordered. Its gap and band edges may differ from a random one's by a few tenths of an eV.", "Nothing tests how far the two crystals would react in time, or whether this interface could be grown. Other faces, endings or oxygen contents can give very different values."], "caution": "Some of these results are doubtful; see the notes after them.", "substrate": {"formula": "InGaN2", "space_group": "Pmc2_1", "lattice_lengths_A": [3.341, 5.848, 5.45], "face": "(100)", "cells_in_the_ending": 1, "outer_planes_before_relaxing": "In₂N₂, Ga₂N₂ at 1.7 Å", "on_the_relaxed_bare_face": "each element's outermost atom lies at a depth of 0.0 Å for N, 0.1 Å for In and 1.6 Å for Ga", "hse06_gap_eV": 1.59, "r2scan_rvv10_gap_without_spin_orbit_coupling_eV": 0.82, "spin_orbit_coupling_included": true, "bare_ionisation_energy_eV": 5.53, "bare_electron_affinity_eV": 3.94}, "film": {"formula": "Mo2GaC", "space_group": "P6_3/mmc", "lattice_lengths_A": [3.046, 3.046, 13.104], "face": "(0001)", "cells_in_the_ending": 1, "outer_planes_before_relaxing": "Mo, C at 1.2 Å, Mo at 2.3 Å", "on_the_relaxed_bare_face": "each element's outermost atom lies at a depth of 0.0 Å for Mo, 1.1 Å for C and 4.4 Å for Ga", "note": "The lattice lengths are the unstrained crystal's, and the bare levels the strained film's.", "bare_work_function_eV": 4.79}, "fit": "4 cells of Mo₂GaC(0001) on 1 of InGaN₂(100), with [1-100] along [001], in 31.9 Å² and 88 atoms; the film is strained by +3.3% and −4.0% in the plane and +0.7% along its normal", "values": {"electron_barrier_eV": -0.15, "hole_barrier_eV": 1.75, "work_of_separation_J_per_m2": 3.39, "shortest_distance_across_A": 2.08, "interface_dipole_eV": 1.01}, "standard_errors": {"electron_barrier_eV": 0.2, "hole_barrier_eV": 0.2, "interface_dipole_eV": 0.2}, "definitions": {"electron_barrier_eV": "The substrate's conduction edge less the Fermi level.", "hole_barrier_eV": "The Fermi level less the substrate's valence edge.", "work_of_separation_J_per_m2": "The energy to part the interface into two relaxed slabs, with the film still strained.", "shortest_distance_across_A": "The shortest distance between an atom of the substrate and one of the film.", "interface_dipole_eV": "How far joining raises the film's levels against the substrate's, from where a common vacuum level puts them.", "standard_errors": "Rough allowances for tied endings, a field in a slab, charge in r²SCAN's bands or a semimetal's gap on the k-mesh. They aren't statistical, and leave out the method's own error."}, "search": ["the learned potential PET-MAD, with D3's dispersion, relaxed 64 placings of 4 pairs of endings, and has a work of separation of 3.81 J/m² for this one", "InGaN₂ ends, before relaxing and in one cell of its face, in In₂N₂, Ga₂N₂ at 1.7 Å", "Mo₂GaC ends, before relaxing and in one cell of its face, in Mo, C at 1.2 Å, Mo at 2.3 Å", "InGaN₂'s indices are on its ordered cell's axes, and its (100) is the (11-20) face of its parent wurtzite"], "other_endings": ["in the same DFT with InGaN₂ ending in Ga₂N₂, In₂N₂ at 1.7 Å, which ranks 0.24 J/m² behind: electron barrier 0.11 eV, hole barrier 1.48 eV, dipole −0.44 eV and work of separation 3.15 J/m², with a bare ionisation energy of 6.71 eV for InGaN₂ and Mo–N nearest across (its joined cell's furthest atom, of Ga, moved 0.19 Å; less sure, for charge in r²SCAN's own bands)", "in the same DFT with InGaN₂ ending in Ga₂N₂, In₂N₂ at 1.7 Å and Mo₂GaC ending in Ga, Mo at 2.1 Å, which ranks 0.34 J/m² behind: electron barrier −0.02 eV, hole barrier 1.61 eV, dipole −0.31 eV and work of separation 3.15 J/m², with a bare ionisation energy of 6.71 eV for InGaN₂, a bare work function of 4.78 eV for Mo₂GaC and Ga–N nearest across (its joined cell's furthest atom, of Ga, moved 0.19 Å; less sure, for charge in r²SCAN's own bands and a negative barrier)"], "bonding": "shortest distance across 2.08 Å (Mo–N, the film's atom first); contacts within 1.17 times their covalent radii and 0.7 Å of both atoms' shortest: Mo–N 12.6 per nm² at 2.08–2.26 Å, Mo–In 12.6 per nm² at 2.74–2.83 Å", "structure": {"cell_A": [[5.45, 0.0, 0.0], [0.0, 5.848, 0.0], [0.0, 0.0, 50.4]], "symbols": "Ga Ga N N In In N N Ga Ga N N In In N N Ga Ga N N In In N N Ga Ga N N In In N N Ga Ga N N In In N N Ga Ga N N In In N N Ga Ga N N In In N N Ga Mo C Mo Ga Mo C Mo Ga Mo C Mo Ga Mo C Mo Ga Mo C Mo Ga Mo C Mo Ga Mo C Mo Ga Mo C Mo", "substrate_atoms": 56, "positions_from_the_learned_potential_A": [[2.82, 3.64, 8.02], [0.09, 2.21, 8.02], [4.62, 3.78, 7.69], [1.89, 2.07, 7.69], [5.43, 4.88, 9.33], [2.7, 0.97, 9.33], [2.15, 4.76, 9.43], [4.87, 1.09, 9.43], [2.74, 3.85, 11.11], [0.01, 2.0, 11.11], [4.68, 3.78, 11.05], [1.96, 2.07, 11.06], [0.0, 4.84, 12.74], [2.73, 1.01, 12.74], [2.17, 4.77, 12.74], [4.9, 1.08, 12.74], [2.73, 3.86, 14.41], [0.01, 1.99, 14.41], [4.68, 3.76, 14.41], [1.95, 2.09, 14.41], [0.0, 4.84, 16.08], [2.73, 1.01, 16.08], [2.17, 4.77, 16.08], [4.9, 1.08, 16.08], [2.73, 3.86, 17.75], [0.01, 1.99, 17.75], [4.68, 3.76, 17.75], [1.95, 2.09, 17.75], [0.0, 4.84, 19.42], [2.73, 1.01, 19.42], [2.17, 4.77, 19.42], [4.9, 1.08, 19.42], [2.73, 3.86, 21.09], [0.01, 1.99, 21.09], [4.68, 3.76, 21.09], [1.95, 2.09, 21.09], [0.0, 4.84, 22.76], [2.73, 1.01, 22.76], [2.17, 4.77, 22.76], [4.9, 1.08, 22.76], [2.73, 3.86, 24.44], [0.01, 1.99, 24.44], [4.68, 3.76, 24.44], [1.95, 2.09, 24.44], [5.45, 4.83, 26.1], [2.72, 1.0, 26.09], [2.17, 4.76, 26.12], [4.9, 1.07, 26.1], [2.69, 3.89, 27.8], [0.03, 1.98, 27.74], [4.64, 3.73, 27.79], [1.95, 2.09, 27.78], [5.36, 4.95, 29.39], [2.97, 1.07, 29.38], [2.1, 4.85, 29.41], [0.29, 2.22, 30.53], [2.91, 0.64, 42.71], [2.0, 2.1, 40.61], [1.05, 0.63, 39.44], [2.83, 0.63, 38.24], [1.9, 2.09, 36.14], [2.84, 0.61, 34.02], [1.09, 0.57, 32.81], [1.9, 2.09, 31.74], [2.91, 3.56, 42.71], [2.0, 5.02, 40.61], [1.05, 3.56, 39.44], [2.83, 3.56, 38.24], [1.9, 5.02, 36.14], [2.85, 3.57, 34.01], [1.09, 3.65, 32.86], [2.06, 4.98, 31.5], [0.19, 2.1, 42.71], [4.72, 3.56, 40.61], [3.77, 2.1, 39.44], [0.1, 2.1, 38.24], [4.62, 3.56, 36.14], [0.12, 2.09, 34.06], [3.79, 2.07, 32.9], [4.78, 3.48, 31.77], [0.19, 5.02, 42.71], [4.72, 0.64, 40.61], [3.77, 5.02, 39.44], [0.1, 5.02, 38.24], [4.62, 0.63, 36.14], [0.06, 5.05, 34.0], [3.71, 5.03, 32.77], [4.76, 0.72, 31.62]], "relaxed_positions_A": [[2.82, 3.64, 8.02], [0.09, 2.21, 8.02], [4.62, 3.78, 7.69], [1.89, 2.07, 7.69], [5.43, 4.88, 9.33], [2.7, 0.97, 9.33], [2.15, 4.76, 9.43], [4.87, 1.09, 9.43], [2.74, 3.85, 11.11], [0.01, 2.0, 11.11], [4.68, 3.78, 11.05], [1.96, 2.07, 11.06], [0.0, 4.84, 12.74], [2.73, 1.01, 12.74], [2.17, 4.77, 12.74], [4.9, 1.08, 12.74], [2.73, 3.86, 14.41], [0.01, 1.99, 14.41], [4.68, 3.76, 14.41], [1.95, 2.09, 14.41], [0.0, 4.84, 16.08], [2.73, 1.01, 16.08], [2.17, 4.77, 16.08], [4.9, 1.08, 16.08], [2.73, 3.86, 17.75], [0.01, 1.99, 17.75], [4.68, 3.76, 17.75], [1.95, 2.09, 17.75], [0.0, 4.84, 19.42], [2.73, 1.01, 19.42], [2.17, 4.77, 19.42], [4.9, 1.08, 19.42], [2.73, 3.86, 21.09], [0.01, 1.99, 21.09], [4.68, 3.76, 21.09], [1.95, 2.09, 21.09], [0.0, 4.84, 22.76], [2.73, 1.01, 22.76], [2.17, 4.77, 22.76], [4.9, 1.08, 22.76], [2.73, 3.86, 24.44], [0.01, 1.99, 24.44], [4.68, 3.76, 24.44], [1.95, 2.09, 24.44], [5.46, 4.86, 26.09], [2.77, 1.01, 26.08], [2.17, 4.79, 26.08], [4.93, 1.11, 26.17], [2.7, 3.89, 27.75], [0.09, 2.07, 27.92], [4.64, 3.76, 27.73], [2.0, 2.1, 27.73], [5.28, 4.91, 29.37], [2.9, 1.04, 29.34], [2.01, 4.83, 29.33], [0.18, 2.13, 30.13], [2.82, 0.55, 42.56], [1.91, 2.01, 40.46], [0.96, 0.54, 39.29], [2.74, 0.54, 38.09], [1.81, 2.0, 35.99], [2.76, 0.51, 33.9], [1.0, 0.48, 32.72], [1.68, 1.99, 31.6], [2.82, 3.47, 42.56], [1.91, 4.93, 40.46], [0.96, 3.47, 39.29], [2.74, 3.47, 38.09], [1.81, 4.93, 35.99], [2.76, 3.48, 33.87], [1.0, 3.57, 32.71], [1.98, 4.91, 31.41], [0.1, 2.01, 42.56], [4.63, 3.47, 40.46], [3.68, 2.0, 39.29], [0.02, 2.0, 38.09], [4.53, 3.46, 35.99], [0.03, 2.0, 33.93], [3.59, 1.98, 32.74], [4.69, 3.32, 31.62], [0.1, 4.93, 42.56], [4.63, 0.54, 40.46], [3.68, 4.93, 39.29], [0.02, 4.93, 38.09], [4.53, 0.54, 35.99], [0.01, 4.94, 33.86], [3.67, 4.9, 32.65], [4.64, 0.66, 31.53]], "largest_force_eV_per_A": 0.035}, "notes_on_the_results": {"warnings": ["The Fermi level has reached r²SCAN's own conduction band, whose carriers hold it back, so the barriers are less sure. The edges are read just behind the relaxed atoms.", "A negative barrier's size isn't reliable, since the edges were corrected after the charge had settled, and the k-mesh misses the band's extremum. It means that there is little or no barrier, and that the other is about the gap.", "The joined cell has rearranged, moving an atom of N in InGaN₂ by 1.5 Å, and another search could end elsewhere.", "The crystals have begun to react or mix, and the values include that. These atoms have lost at least half of their shortest bonds to their own crystal, and are bonded to the other: 1 N of InGaN₂ (from In to Mo)."]}, "run_times": ["structure search with the learned potential PET-MAD and D3 (88 atoms): 220 s on 16 vCPUs (AMD EPYC).", "r²SCAN+rVV10 potentials and edges of a bulk crystal in our DFT code (8 atoms): 4 s on 16 vCPUs (AMD EPYC).", "HSE06 band edges of a bulk crystal in our DFT code (8 atoms): 22 s on 16 vCPUs (AMD EPYC).", "r²SCAN+rVV10 relaxation of a slab in our DFT code, 7 runs (32 to 88 atoms): 48 to 731 s each on 16 vCPUs (AMD EPYC, Intel Xeon).", "r²SCAN+rVV10 single point of a slab in our DFT code, 7 runs (32 to 88 atoms): 24 to 181 s each on 16 vCPUs (AMD EPYC, Intel Xeon)."]}